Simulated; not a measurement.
{"material": "Pnma Sb₂S₃(100) on R-3m Bi₂GeTe₄(0001)", "family": "junctions of semiconductors and insulators", "design": {"substrate": "Bi2GeTe4", "film": "Sb2S3", "fit": 1}, "method": "One abrupt interface between two stoichiometric slabs in vacuum, at 0 K, with the film strained to the substrate. Indices are on the axes of each space group's standard setting. Each crystal was relaxed beforehand in r²SCAN+rVV10 in VASP. The learned potential PET-MAD ranked its faces and endings, and with D3 chose the arrangement, and but for magnetic metals and some other magnets set the film's thinning and inner displacements and each slab's far face, which DFT holds as they are. r²SCAN+rVV10 in our DFT code (PAW, 480 eV, dipole correction) relaxed up to 6 Å on each side of the interface, and the same atoms of each slab alone, for up to three pairs of endings. The values are those of the pair with the highest work of separation less the cost of its two cuts, which is the potential's less what the bare slabs gain in DFT. Band edges are those of the unstrained bulk crystals in HSE06, plus any spin–orbit shift, lined up by the atoms' potentials in each slab's middle, and followed to the interface along any field there. The spin–orbit shifts of Bi₂GeTe₄ are HSE06's own, on that build. They're how far the whole zone's edges move, against the mean potential, when the coupling is turned on. The spin–orbit shifts of Sb₂S₃ are from r²SCAN in VASP.", "check_against_measurements": {"summary": "The valence offsets were compared with published measurements on 103 pairs, whatever face was measured, and the conduction offsets on 40, many of them derived from measured gaps. They were 0.91 and 0.93 eV off (root mean square). Half of the valence offsets were within 0.38 eV, but 19 missed by over 1 eV, and the worst by 3.9 eV. Sorted afterwards, those with a face that is said to be made neutral by a partly filled plane, or with a warning of a field, did no better than predicting no change, and those with a gap of over 6 eV were about 1.2 eV off. The work and the dipole are unchecked. About a fifth of the library was added after this comparison: most of its magnets, ordered alloys and semimetals, every crystal of over 24 atoms, and those with Pr, Nd or a noble gas.", "properties": {"valence offset": {"bar": "missed, with a mean error in a change of 0.92 eV, against a bar of 0.35 and 1.76 for predicting no change", "least_change_taken_as_resolved": "0.95 eV"}, "conduction offset": {"bar": "missed, with a mean error in a change of 0.70 eV, against a bar of 0.35 and 1.42 for predicting no change", "least_change_taken_as_resolved": "0.95 eV"}}}, "known_limit": "Our DFT code often warns that a k-mesh, which is shifted off Γ, lacks the crystal's symmetry. For 107 bulk crystals with that warning, the HSE06 gaps were within 0.1 eV of VASP's. Its effect on the slabs is untested.", "warnings": ["Nothing tests how far the two crystals would react in time, or whether this interface could be grown. Other faces, endings or oxygen contents can give very different values."], "caution": "Some of these results are doubtful; see the notes after them.", "substrate": {"formula": "Bi2GeTe4", "space_group": "R-3m", "lattice_lengths_A": [4.333, 4.333, 42.277], "face": "(0001)", "cells_in_the_ending": 1, "outer_planes_before_relaxing": "Te, Bi at 1.7 Å", "on_the_relaxed_bare_face": "each element's outermost atom lies at a depth of 0.0 Å for Te, 1.7 Å for Bi and 5.5 Å for Ge", "hse06_gap_eV": 0.11, "r2scan_rvv10_gap_without_spin_orbit_coupling_eV": 0.88, "spin_orbit_coupling_included": true, "bare_ionisation_energy_eV": 5.12, "bare_electron_affinity_eV": 5.01}, "film": {"formula": "Sb2S3", "space_group": "Pnma", "lattice_lengths_A": [11.443, 3.839, 11.22], "face": "(100)", "cells_in_the_ending": 1, "outer_planes_before_relaxing": "S, SbS at 0.8 Å, SbS at 1.9 Å, SbS at 2.8 Å", "on_the_relaxed_bare_face": "each element's outermost atom lies at a depth of 0.0 Å for S and 0.8 Å for Sb", "note": "The lattice lengths are the unstrained crystal's, and the bare levels the strained film's.", "hse06_gap_eV": 1.78, "r2scan_rvv10_gap_without_spin_orbit_coupling_eV": 1.47, "spin_orbit_coupling_included": true, "bare_ionisation_energy_eV": 5.75, "bare_electron_affinity_eV": 3.97}, "fit": "2 cells of Sb₂S₃(100) on 5 of Bi₂GeTe₄(0001), with [010] along [10-10], in 81.3 Å² and 150 atoms; the film is strained by −2.3% and −3.5% in the plane and +3.0% along its normal", "values": {"valence_offset_eV": -0.57, "conduction_offset_eV": 1.1, "work_of_separation_J_per_m2": 0.23, "shortest_distance_across_A": 3.58, "interface_dipole_eV": 0.06, "alignment": "straddling (type I), with the lower conduction edge in Bi₂GeTe₄ and the higher valence edge in Bi₂GeTe₄"}, "standard_errors": {}, "definitions": {"valence_offset_eV": "The film's valence edge less the substrate's.", "conduction_offset_eV": "The film's conduction edge less the substrate's.", "work_of_separation_J_per_m2": "The energy to part the interface into two relaxed slabs, with the film still strained.", "shortest_distance_across_A": "The shortest distance between an atom of the substrate and one of the film.", "interface_dipole_eV": "How far joining raises the film's levels against the substrate's, from where a common vacuum level puts them."}, "search": ["the learned potential PET-MAD, with D3's dispersion, relaxed 32 placings, and has a work of separation of 0.23 J/m² for this one", "Bi₂GeTe₄ ends, before relaxing and in one cell of its face, in Te, Bi at 1.7 Å", "Sb₂S₃ ends, before relaxing and in one cell of its face, in S, SbS at 0.8 Å, SbS at 1.9 Å, SbS at 2.8 Å"], "other_endings": [], "bonding": "shortest distance across 3.58 Å (S–Te, the film's atom first); contacts within 1.17 times their covalent radii and 0.7 Å of both atoms' shortest: none", "structure": {"cell_A": [[0.0, 7.504, 0.0], [-10.831, -3.752, 0.0], [0.0, 0.0, 64.0]], "symbols": "Te Bi Te Ge Te Bi Te Te Bi Te Ge Te Bi Te Te Bi Te Ge Te Bi Te Te Bi Te Ge Te Bi Te Te Bi Te Ge Te Bi Te Te Bi Te Ge Te Bi Te Te Bi Te Ge Te Bi Te Te Bi Te Ge Te Bi Te Te Bi Te Ge Te Bi Te Te Bi Te Ge Te Bi Te S Sb S S Sb Sb S S Sb S S Sb S S Sb Sb S S Sb S S Sb S S Sb Sb S S Sb S S Sb S S Sb Sb S S Sb S S Sb S S Sb Sb S S Sb S S Sb S S Sb Sb S S Sb S S Sb S S Sb Sb S S Sb S S Sb S S Sb Sb S S Sb S", "substrate_atoms": 70, "positions_from_the_learned_potential_A": [[-6.5, 1.25, 6.75], [-10.83, 3.75, 8.49], [-8.66, 2.5, 10.6], [-6.5, 1.25, 12.23], [-10.83, 3.75, 13.88], [-8.67, 2.5, 15.97], [-6.5, 1.25, 17.72], [-6.5, 3.75, 20.84], [-8.67, 2.5, 22.59], [-6.5, 1.25, 24.68], [-8.67, -0.0, 26.33], [-8.67, 2.51, 27.97], [-6.49, 1.23, 30.05], [-8.65, 0.0, 31.84], [-2.16, 1.25, 6.75], [-6.49, 3.75, 8.49], [-4.33, 2.5, 10.6], [-2.17, 1.25, 12.23], [-6.5, 3.75, 13.88], [-4.33, 2.5, 15.97], [-2.17, 1.25, 17.72], [-2.17, 3.75, 20.84], [-4.33, 2.5, 22.59], [-2.17, 1.25, 24.68], [-4.33, -0.0, 26.33], [-4.33, 2.48, 27.96], [-2.15, 1.27, 30.06], [-4.3, -0.0, 31.76], [-4.33, 5.0, 6.75], [-8.66, 0.0, 8.49], [-6.5, -1.25, 10.6], [-4.33, 5.0, 12.23], [-8.67, -0.0, 13.88], [-6.5, -1.25, 15.97], [-4.33, 5.0, 17.72], [-4.33, -0.0, 20.84], [-6.5, -1.25, 22.59], [-4.33, 5.0, 24.68], [-6.5, 3.75, 26.33], [-6.51, -1.26, 27.95], [-4.31, 5.02, 30.04], [-6.52, 3.75, 31.74], [-8.66, -2.5, 6.75], [-2.16, 3.75, 8.49], [-10.83, -1.25, 10.6], [-8.67, -2.5, 12.23], [-2.17, 3.75, 13.88], [-10.83, -1.25, 15.97], [-8.67, -2.5, 17.72], [-8.67, -0.0, 20.84], [-10.83, -1.25, 22.59], [-8.67, -2.5, 24.68], [0.0, 0.0, 26.33], [-10.83, -1.22, 27.95], [-8.7, -2.51, 30.06], [-0.0, 0.02, 31.86], [-10.83, 1.25, 6.75], [-4.33, 0.0, 8.49], [-2.16, 6.26, 10.6], [-10.83, 1.25, 12.23], [-4.33, -0.0, 13.88], [-2.17, 6.25, 15.97], [-10.83, 1.25, 17.72], [-0.0, 7.5, 20.84], [-2.17, 6.25, 22.59], [-10.83, 1.25, 24.68], [-2.17, 3.75, 26.33], [-2.15, 6.25, 27.97], [-0.01, 5.02, 30.1], [-2.19, 3.76, 31.81], [-10.73, -3.71, 57.25], [-1.53, 5.68, 56.5], [-7.86, 1.92, 56.46], [-3.35, 3.79, 55.25], [-9.01, 3.8, 55.26], [-5.43, 1.92, 54.41], [-0.58, 5.67, 54.24], [-6.81, 3.79, 53.34], [-2.26, 3.8, 53.03], [-4.04, 1.92, 52.31], [-9.44, 3.81, 51.3], [-7.7, 1.94, 50.63], [-1.34, 5.67, 50.36], [-5.96, 3.81, 49.41], [-0.07, 0.05, 49.21], [-3.78, 1.95, 48.55], [-8.71, 1.94, 48.36], [-2.5, 3.82, 47.41], [-6.97, 3.8, 47.13], [-5.23, 1.95, 46.46], [-10.66, -3.69, 45.4], [-1.56, 5.67, 44.74], [-7.93, 1.96, 44.46], [-3.31, 3.81, 43.51], [-9.19, 3.83, 43.3], [-5.48, 1.93, 42.66], [-0.56, 5.69, 42.46], [-6.75, 3.8, 41.51], [-2.3, 3.83, 41.24], [-4.03, 1.93, 40.56], [-9.44, 3.79, 39.54], [-7.67, 1.92, 38.85], [-1.38, 5.67, 38.54], [-5.98, 3.79, 37.65], [-0.02, 0.04, 37.46], [-3.62, 1.91, 36.67], [-8.75, 1.9, 36.61], [-2.45, 3.79, 35.49], [-6.95, 3.79, 35.37], [-5.29, 1.93, 34.66], [-10.73, 0.04, 57.25], [-1.53, 1.92, 56.5], [-7.86, -1.83, 56.46], [-3.35, 0.04, 55.25], [-9.01, 0.05, 55.26], [-5.43, -1.83, 54.41], [-0.58, 1.92, 54.24], [-6.81, 0.04, 53.34], [-2.26, 0.05, 53.03], [-4.04, 5.67, 52.31], [-9.44, 0.06, 51.3], [-7.7, -1.81, 50.63], [-1.34, 1.92, 50.36], [-5.96, 0.05, 49.41], [-0.07, 3.8, 49.21], [-3.78, 5.7, 48.55], [-8.71, -1.82, 48.36], [-2.5, 0.07, 47.41], [-6.97, 0.05, 47.13], [-5.23, -1.8, 46.46], [-10.66, 0.07, 45.4], [-1.56, 1.92, 44.74], [-7.93, -1.79, 44.46], [-3.31, 0.06, 43.51], [-9.19, 0.08, 43.3], [-5.48, -1.82, 42.66], [-0.56, 1.93, 42.46], [-6.75, 0.05, 41.51], [-2.3, 0.07, 41.24], [-4.03, 5.68, 40.56], [-9.45, 0.04, 39.55], [-7.67, -1.84, 38.85], [-1.38, 1.91, 38.54], [-5.97, 0.03, 37.65], [-0.01, 3.79, 37.47], [-3.62, 5.68, 36.67], [-8.74, -1.83, 36.61], [-2.45, 0.04, 35.44], [-6.97, 0.04, 35.4], [-5.3, 5.66, 34.66]], "relaxed_positions_A": [[-6.5, 1.25, 6.75], [-10.83, 3.75, 8.49], [-8.66, 2.5, 10.6], [-6.5, 1.25, 12.23], [-10.83, 3.75, 13.88], [-8.67, 2.5, 15.97], [-6.5, 1.25, 17.72], [-6.5, 3.75, 20.84], [-8.67, 2.5, 22.59], [-6.5, 1.25, 24.68], [-8.67, 0.0, 26.33], [-8.67, 2.52, 27.98], [-6.49, 1.23, 30.05], [-8.65, 0.01, 31.84], [-2.16, 1.25, 6.75], [-6.49, 3.75, 8.49], [-4.33, 2.5, 10.6], [-2.17, 1.25, 12.23], [-6.5, 3.75, 13.88], [-4.33, 2.5, 15.97], [-2.17, 1.25, 17.72], [-2.17, 3.75, 20.84], [-4.33, 2.5, 22.59], [-2.17, 1.25, 24.68], [-4.33, 0.0, 26.33], [-4.33, 2.49, 27.97], [-2.16, 1.28, 30.06], [-4.3, 0.01, 31.77], [-4.33, 5.0, 6.75], [-8.66, 0.0, 8.49], [-6.5, -1.25, 10.6], [-4.33, 5.0, 12.23], [-8.67, 0.0, 13.88], [-6.5, -1.25, 15.97], [-4.33, 5.0, 17.72], [-4.33, 0.0, 20.84], [-6.5, -1.25, 22.59], [-4.33, 5.0, 24.68], [-6.5, 3.75, 26.33], [-6.51, -1.25, 27.97], [-4.31, 5.03, 30.04], [-6.52, 3.77, 31.74], [-8.66, -2.5, 6.75], [-2.16, 3.75, 8.49], [-10.83, -1.25, 10.6], [-8.67, -2.5, 12.23], [-2.17, 3.75, 13.88], [-10.83, -1.25, 15.97], [-8.67, -2.5, 17.72], [-8.67, 0.0, 20.84], [-10.83, -1.25, 22.59], [-8.67, -2.5, 24.68], [0.0, 0.0, 26.33], [-10.83, -1.22, 27.96], [-8.7, -2.5, 30.06], [-0.01, 0.02, 31.84], [-10.83, 1.25, 6.75], [-4.33, 0.0, 8.49], [-2.16, 6.26, 10.6], [-10.83, 1.25, 12.23], [-4.33, 0.0, 13.88], [-2.17, 6.25, 15.97], [-10.83, 1.25, 17.72], [0.0, 7.5, 20.84], [-2.17, 6.25, 22.59], [-10.83, 1.25, 24.68], [-2.17, 3.75, 26.33], [-2.15, 6.26, 27.98], [-0.01, 5.01, 30.1], [-2.18, 3.77, 31.81], [-10.76, -3.72, 57.27], [-1.56, 5.67, 56.51], [-7.88, 1.91, 56.48], [-3.38, 3.78, 55.26], [-9.04, 3.79, 55.27], [-5.46, 1.91, 54.42], [-0.6, 5.66, 54.25], [-6.84, 3.78, 53.35], [-2.29, 3.79, 53.04], [-4.07, 1.91, 52.33], [-9.46, 3.8, 51.31], [-7.73, 1.93, 50.64], [-1.37, 5.66, 50.38], [-5.99, 3.8, 49.42], [-0.1, 0.04, 49.22], [-3.81, 1.94, 48.57], [-8.74, 1.93, 48.37], [-2.53, 3.81, 47.42], [-6.99, 3.8, 47.15], [-5.26, 1.94, 46.47], [-10.69, -3.7, 45.41], [-1.59, 5.67, 44.75], [-7.96, 1.95, 44.47], [-3.34, 3.8, 43.53], [-9.22, 3.82, 43.31], [-5.51, 1.92, 42.68], [-0.59, 5.68, 42.47], [-6.78, 3.79, 41.52], [-2.33, 3.82, 41.26], [-4.06, 1.92, 40.57], [-9.45, 3.79, 39.56], [-7.67, 1.91, 38.86], [-1.39, 5.67, 38.58], [-5.98, 3.79, 37.64], [-0.04, 0.04, 37.49], [-3.63, 1.91, 36.65], [-8.74, 1.91, 36.63], [-2.43, 3.79, 35.49], [-6.95, 3.79, 35.38], [-5.29, 1.93, 34.65], [-10.76, 0.04, 57.27], [-1.56, 1.91, 56.51], [-7.88, -1.84, 56.48], [-3.38, 0.03, 55.26], [-9.04, 0.04, 55.27], [-5.46, -1.84, 54.42], [-0.6, 1.91, 54.25], [-6.84, 0.03, 53.35], [-2.29, 0.04, 53.04], [-4.07, 5.66, 52.33], [-9.46, 0.05, 51.31], [-7.73, -1.82, 50.64], [-1.37, 1.91, 50.38], [-5.99, 0.05, 49.42], [-0.1, 3.79, 49.22], [-3.81, 5.69, 48.57], [-8.74, -1.82, 48.37], [-2.53, 0.06, 47.42], [-6.99, 0.04, 47.15], [-5.26, -1.81, 46.47], [-10.69, 0.06, 45.41], [-1.59, 1.91, 44.75], [-7.96, -1.8, 44.47], [-3.34, 0.05, 43.53], [-9.22, 0.07, 43.31], [-5.51, -1.83, 42.68], [-0.59, 1.93, 42.47], [-6.78, 0.04, 41.52], [-2.33, 0.06, 41.26], [-4.06, 5.67, 40.57], [-9.45, 0.04, 39.57], [-7.67, -1.84, 38.86], [-1.39, 1.91, 38.58], [-5.97, 0.04, 37.64], [-0.04, 3.79, 37.5], [-3.63, 5.67, 36.65], [-8.74, -1.83, 36.63], [-2.44, 0.04, 35.44], [-6.96, 0.04, 35.39], [-5.29, 5.65, 34.66]], "largest_force_eV_per_A": 0.02}, "notes_on_the_results": {"warnings": ["Spin–orbit coupling may close or invert Bi₂GeTe₄'s gap, so its edges may be out by a few tenths of an eV.", "The comparison with measurements had no search of the whole zone, and took every spin–orbit shift from r²SCAN, so it doesn't test how the edges of Bi₂GeTe₄ are found here."]}, "run_times": ["structure search with the learned potential PET-MAD and D3 (150 atoms): 216 s on 16 vCPUs (AMD EPYC).", "r²SCAN+rVV10 potentials and edges of a bulk crystal in our DFT code, 2 runs (7 to 20 atoms): 6 to 7 s each on 16 vCPUs (AMD EPYC).", "HSE06 band edges of a bulk crystal in our DFT code, 2 runs (7 to 20 atoms): 14 to 18 s each on 16 vCPUs (AMD EPYC).", "r²SCAN+rVV10 relaxation of a slab in our DFT code, 3 runs (70 to 150 atoms): 28 to 173 s each on 16 vCPUs (AMD EPYC).", "r²SCAN+rVV10 single point of a slab in our DFT code, 3 runs (70 to 150 atoms): 32 to 344 s each on 16 vCPUs (AMD EPYC, Intel Xeon).", "HSE06 band edges of Bi₂GeTe₄, at listed points and over the zone, in our DFT code (7 atoms): 21 s on 16 vCPUs (Intel Xeon).", "HSE06 band edges of Bi₂GeTe₄ over the zone, without and with spin–orbit coupling, each started from r²SCAN, in our DFT code (7 atoms): 93 s on 16 vCPUs (Intel Xeon).", "HSE06 band edges of Sb₂S₃, at listed points and over the zone, in our DFT code (20 atoms): 21 s on 16 vCPUs (AMD EPYC)."]}